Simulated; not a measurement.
{"material": "perovskite SrTiO₃ with 2 La for Sr and 2 Sc for Ti in 8 formula units, with its cations in a quasi-random order, stress-free", "wanted": "its energy against competing phases", "series": ["perovskite SrTiO₃ with 2 La for Sr and 2 M for Ti in 8 formula units, with its cations in a quasi-random order, stress-free: M changes", "perovskite SrTiO₃ with 2 La for Sr in 8 formula units, made neutral, with its cations in a quasi-random order, stress-free: what makes it neutral changes", "perovskite SrTiO₃ with n times 1 La for Sr and 1 Sc for Ti, with its cations in a quasi-random order, stress-free: the share changes", "perovskite SrTiO₃ with 2 M for Sr and 2 Sc for Ti in 8 formula units, with its cations in a quasi-random order, stress-free: M changes", "perovskite ATiO₃ with 2 La for A and 2 Sc for Ti in 8 formula units, with its cations in a quasi-random order, stress-free: A changes"], "method": "Plane-wave PAW DFT in VASP 6.6.1 (a patched build, r10), at 0 K and without spin, in a neutral periodic cell, Sr₆La₂Ti₆Sc₂O₂₄. It has a cutoff of 600 eV, mostly the GW potentials, a correction for Pulay stress, and 8 k-points, moved a quarter of a step off Γ. Its cations' order is the one in that cell whose pair correlations are nearest to a random alloy's. The learned potential PET-MAD searched for distortions from 34 shaken starts, and PBEsol relaxed its lowest 3 minima and went on from the lowest. As the cell repeats, its added La and Sc atoms form endless rows of sites under 4 Å apart. Each functional relaxed the atoms and the lattice itself, and went on downhill wherever a vibration at Γ was unstable, alone or with a strain, whose stiffness was taken from the learned potential. So only distortions with this cell's period were tried. Each other phase has its own search and relaxations, in a cell and on a k-mesh of its own. HSE06's energies are for the r²SCAN+rVV10 structures, as PBEsol's on a fine k-mesh plus the hybrid's change from it on a coarse one.", "definitions": "A formula unit is that of the undoped host, SrTiO₃, with its share of any added or missing atoms. Energies have no zero-point or thermal part, and no surfaces. A cell's framework is the bonds of the cations on Ti's sites, up to 1.3 times each one's mean length. The cell counts as its phase while it keeps most of the ideal framework's bonds, gains few others, and keeps roughly its shape, so it may be tilted, distorted, or rebuilt around a dopant. Coordinations are Hoppe's effective ones. Other compounds of these elements, which weren't tried, may lie lower.", "known_errors": ["These energies have no check against measurements for such oxides.", "In four cases, finer k-meshes moved these energies by up to 1.5 meV per formula unit (6% of that difference), and HSE06's by up to 4 meV (1% of that one).", "A doped cell is one arrangement, and not an average over them. So the arrangement, and the cell's shape, can decide the sign of a change, and of a trend with the share.", "The learned potential slightly favours polar forms. Of the first 135 cells that were searched again from another seed, two ended lower, by 1 and 4 meV per formula unit. "], "a_formula_unit_could_split_into": {"perovskite SrTiO₃": 0.75, "perovskite LaScO₃": 0.25}, "its energy over the compounds into which it could split, in meV per formula unit": {"r²SCAN+rVV10": 59.1, "PBEsol": 52.1, "LDA": 56.2, "HSE06": 58.4, "methods_agree_on_the_sign": "yes"}, "each_phase_in_r²SCAN+rVV10": {"perovskite": {"space_group": "Cc", "a_b_c_A": [3.942, 3.938, 3.938], "volume_per_formula_unit_A3": 61.14, "mean_bond_A_and_coordination": {"La": [2.627, 9.4], "Sr": [2.719, 10.1], "Ti": [1.948, 5.7], "Sc": [2.059, 5.9]}, "framework's_bonds": {"ideal": 48, "lost": 0, "new": 0}, "largest_shift_from_an_ideal_site_A": 0.4, "HSE06_gap_eV": 3.81}, "perovskite SrTiO₃": {"space_group": "Cc", "a_b_c_A": [3.899, 3.899, 3.894], "volume_per_formula_unit_A3": 59.2, "mean_bond_A_and_coordination": {"Sr": [2.743, 11.7], "Ti": [1.949, 5.9]}, "framework's_bonds": {"ideal": 24, "lost": 0, "new": 0}, "largest_shift_from_an_ideal_site_A": 0.13, "HSE06_gap_eV": 3.49}, "perovskite LaScO₃": {"space_group": "Pnma", "a_b_c_A": [4.045, 4.045, 4.036], "volume_per_formula_unit_A3": 66.01, "mean_bond_A_and_coordination": {"La": [2.518, 6.6], "Sc": [2.098, 6.0]}, "framework's_bonds": {"ideal": 24, "lost": 0, "new": 0}, "largest_shift_from_an_ideal_site_A": 0.58, "HSE06_gap_eV": 5.87}}, "run_times": ["a search with the learned potential PET-MAD, 3 runs (20 to 40 atoms): 70 to 324 s each on 16 vCPUs (AMD EPYC, Intel Xeon).", "PBEsol relaxation in VASP, 4 runs (40 atoms): 413 to 923 s each on 32 vCPUs (AMD EPYC, Intel Xeon).", "PBEsol forces on displaced atoms in VASP, 7 runs (40 atoms): 1,329 to 2,744 s each on 32 vCPUs (AMD EPYC, Intel Xeon).", "r²SCAN+rVV10 relaxation in VASP, 2 runs (40 atoms): 960 to 1,508 s each on 32 vCPUs (Intel Xeon).", "PBEsol permittivity and Born charges by perturbation theory in VASP, 2 runs (40 atoms): 2,414 to 3,259 s each on 32 vCPUs (AMD EPYC, Intel Xeon).", "r²SCAN+rVV10 forces on displaced atoms in VASP, 6 runs (40 atoms): 964 to 1,627 s each on 32 vCPUs (AMD EPYC, Intel Xeon).", "r²SCAN+rVV10 relaxation under constant forces in VASP, 9 runs (40 atoms): 878 to 2,153 s each on 32 vCPUs (AMD EPYC, Intel Xeon).", "r²SCAN+rVV10 levels on a fine mesh in VASP (40 atoms): 983 s on 32 vCPUs (AMD EPYC).", "PBEsol relaxation under constant forces in VASP, 3 runs (40 atoms): 390 to 1,202 s each on 32 vCPUs (AMD EPYC, Intel Xeon).", "PBEsol levels on a fine mesh in VASP, 2 runs (40 atoms): 626 to 812 s each on 32 vCPUs (AMD EPYC, Intel Xeon).", "LDA relaxation in VASP (40 atoms): 700 s on 32 vCPUs (AMD EPYC).", "LDA forces on displaced atoms in VASP, 4 runs (40 atoms): 275 to 1,344 s each on 32 vCPUs (AMD EPYC, Intel Xeon).", "LDA permittivity and Born charges by perturbation theory in VASP (40 atoms): 2,371 s on 32 vCPUs (AMD EPYC).", "LDA relaxation under constant forces in VASP, 2 runs (40 atoms): 499 to 860 s each on 32 vCPUs (AMD EPYC, Intel Xeon).", "LDA levels on a fine mesh in VASP (40 atoms): 873 s on 32 vCPUs (AMD EPYC).", "HSE06 single point in VASP, 3 runs (20 to 40 atoms): 371 to 912 s each on 32 vCPUs (AMD EPYC, Intel Xeon).", "dielectric-dependent hybrid single point in VASP (40 atoms): 913 s on 32 vCPUs (AMD EPYC).", "PBEsol relaxation in VASP, 4 runs (20 atoms): 125 to 726 s each on 16 vCPUs (AMD EPYC).", "PBEsol forces on displaced atoms in VASP, 4 runs (20 atoms): 819 to 1,289 s each on 16 vCPUs (AMD EPYC).", "r²SCAN+rVV10 relaxation in VASP, 3 runs (20 atoms): 293 to 1,237 s each on 16 vCPUs (AMD EPYC, Intel Xeon).", "PBEsol permittivity and Born charges by perturbation theory in VASP, 2 runs (20 atoms): 1,308 to 2,696 s each on 16 vCPUs (AMD EPYC).", "r²SCAN+rVV10 forces on displaced atoms in VASP, 5 runs (20 atoms): 593 to 1,093 s each on 16 vCPUs (AMD EPYC, Intel Xeon).", "LDA relaxation in VASP, 2 runs (20 atoms): 294 to 856 s each on 16 vCPUs (AMD EPYC).", "LDA forces on displaced atoms in VASP, 3 runs (20 atoms): 135 to 513 s each on 16 vCPUs (AMD EPYC).", "PBEsol levels on a fine mesh in VASP, 2 runs (20 atoms): 169 to 176 s each on 16 vCPUs (AMD EPYC)."]}